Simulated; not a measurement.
{"material": "Pm-3m TmIn₃(111) on R-3m GeSb₂Te₄(0001)", "family": "metals on semiconductors and insulators", "design": {"substrate": "GeSb2Te4", "film": "TmIn3", "fit": 1}, "method": "One abrupt interface between two stoichiometric slabs in vacuum, at 0 K, with the film strained to the substrate. Indices are on the axes of each space group's standard setting. Each crystal was relaxed beforehand in r²SCAN+rVV10 in VASP. The learned potential PET-MAD ranked its faces and endings, and with D3 chose the arrangement, and but for magnetic metals and some other magnets set the film's thinning and inner displacements and each slab's far face, which DFT holds as they are. r²SCAN+rVV10 in our DFT code (PAW, 480 eV, dipole correction) relaxed up to 6 Å on each side of the interface, and the same atoms of each slab alone, for up to three pairs of endings. The values are those of the pair with the highest work of separation less the cost of its two cuts, which is the potential's less what the bare slabs gain in DFT. Band edges are those of the unstrained bulk crystals in HSE06, plus any spin–orbit shift, lined up by the atoms' potentials in each slab's middle, and followed to the interface along any field there. The spin–orbit shifts of GeSb₂Te₄ are HSE06's own, on that build. They're how far the whole zone's edges move, against the mean potential, when the coupling is turned on.", "check_against_measurements": {"summary": "The barriers were compared with published measurements on 249 pairs, whatever face was measured and with a pair's two barriers related by its measured gap, and were 0.45 eV off for electrons and 0.53 for holes (root mean square), with the largest misses on wide gaps. Their differences between two substrates under one metal beat predicting none, though for electrons only narrowly without the gaps of over 5 eV, but those between two metals on one substrate didn't: they were 0.44 eV off against 0.38, though 70% of those measured at 0.2 eV or more had the right sign. The works were compared with those of 62 pairs, mostly from liquid drops on ceramics or glass and then raised by 28% (the median by which the solid metals' calculated surface energies exceed their liquids' measured surface tensions), and were 0.76 J/m² too high on average, most of all on nitrides, SiC and diamond, and their differences were worse than predicting none (1.04 against 0.54 J/m²). The dipole is unchecked. Where two metals' barriers were calculated to differ by 0.65 eV or more, the measured difference was typically a third of that, so a ranking of metals is the calculation's, and may not hold in real contacts. The 25 electron barriers that were calculated at 0.6 eV or less, with 1.5 eV or more for holes, were 0.5 eV too low on average. About a fifth of the library was added after this comparison: most of its magnets, ordered alloys and semimetals, every crystal of over 24 atoms, and those with Pr, Nd or a noble gas. Eleven electron barriers with those metals, seven of them Cr's, were then 0.77 eV off, or 0.43 without Cr on BN, which was 2.2 eV too low. Three more were stopped unfinished.", "properties": {"electron barrier": {"bar": "missed, with an error in a change of substrate of 0.63 eV, against a bar of 0.40 and 1.31 for predicting no change", "least_change_taken_as_resolved": "0.65 eV"}, "hole barrier": {"bar": "missed, with an error in a change of substrate of 0.80 eV, against a bar of 0.40 and 1.71 for predicting no change", "least_change_taken_as_resolved": "0.8 eV"}}, "failed": {"a barrier's change between two metals on one substrate": "an error of 0.44 eV, against a bar of 0.40 and 0.38 for predicting no change", "work of separation": "an error in a change of 1.04 J/m², against a bar of 0.45 and 0.54 for predicting no change"}}, "known_limit": "Against measurements of liquid metals on crystals with a gap, this method's works of separation did worse than predicting no change. They are those of ideal, clean faces, and can be many times the measured ones, above all on diamond, SiC and nitrides. Where our DFT code holds a lanthanide's 4f shell in the core, it uses pslibrary's PAW files with an added f projector. That projector was set by agreement with VASP, so a repeat in VASP isn't wholly independent. Our DFT code often warns that a k-mesh, which is shifted off Γ, lacks the crystal's symmetry. For 107 bulk crystals with that warning, the HSE06 gaps were within 0.1 eV of VASP's. Its effect on the slabs is untested.", "warnings": ["The 4f electrons of Tm are held in the core, as for a trivalent atom, by pslibrary's PAW files with an added f projector that was set by agreement with VASP.", "GeSb₂Te₄ is a small ordered cell, which stands for a crystal whose mixed atoms are usually disordered. Its gap and band edges may differ from a random one's by a few tenths of an eV.", "Nothing tests how far the two crystals would react in time, or whether this interface could be grown. Other faces, endings or oxygen contents can give very different values."], "caution": "Some of these results are doubtful; see the notes after them.", "substrate": {"formula": "GeSb2Te4", "space_group": "R-3m", "lattice_lengths_A": [4.26, 4.26, 41.25], "face": "(0001)", "cells_in_the_ending": 1, "outer_planes_before_relaxing": "Te, Sb at 1.7 Å", "on_the_relaxed_bare_face": "each element's outermost atom lies at a depth of 0.0 Å for Te, 1.7 Å for Sb and 5.4 Å for Ge", "hse06_gap_eV": 0.12, "r2scan_rvv10_gap_without_spin_orbit_coupling_eV": 0.31, "spin_orbit_coupling_included": true, "bare_ionisation_energy_eV": 4.57, "bare_electron_affinity_eV": 4.44}, "film": {"formula": "TmIn3", "space_group": "Pm-3m", "lattice_lengths_A": [4.554, 4.554, 4.554], "face": "(111)", "cells_in_the_ending": 1, "outer_planes_before_relaxing": "TmIn₃, TmIn₃ at 2.6 Å", "on_the_relaxed_bare_face": "each element's outermost atom lies at a depth of 0.0 Å for In and 0.3 Å for Tm", "note": "The lattice lengths are the unstrained crystal's, and the bare levels the strained film's.", "bare_work_function_eV": 4.12}, "fit": "3 cells of TmIn₃(111) on 7 of GeSb₂Te₄(0001), with [1-21] along [41-50], in 110.0 Å² and 158 atoms; the film is strained by +1.0% and +1.0% in the plane and −0.5% along its normal", "values": {"electron_barrier_eV": null, "hole_barrier_eV": null, "work_of_separation_J_per_m2": 0.57, "shortest_distance_across_A": 3.05, "interface_dipole_eV": null}, "standard_errors": {"electron_barrier_eV": null, "hole_barrier_eV": null, "interface_dipole_eV": null}, "definitions": {"electron_barrier_eV": "The substrate's conduction edge less the Fermi level.", "hole_barrier_eV": "The Fermi level less the substrate's valence edge.", "work_of_separation_J_per_m2": "The energy to part the interface into two relaxed slabs, with the film still strained.", "shortest_distance_across_A": "The shortest distance between an atom of the substrate and one of the film.", "interface_dipole_eV": "How far joining raises the film's levels against the substrate's, from where a common vacuum level puts them.", "standard_errors": "Rough allowances for tied endings, a field in a slab, charge in r²SCAN's bands or a semimetal's gap on the k-mesh. They aren't statistical, and leave out the method's own error."}, "search": ["the learned potential PET-MAD, with D3's dispersion, relaxed 32 placings, and has a work of separation of 0.80 J/m² for this one", "GeSb₂Te₄ ends, before relaxing and in one cell of its face, in Te, Sb at 1.7 Å", "TmIn₃ ends, before relaxing and in one cell of its face, in TmIn₃, TmIn₃ at 2.6 Å", "the potential has no spin, and was given Y in place of Tm"], "other_endings": [], "bonding": "shortest distance across 3.05 Å (Tm–Te, the film's atom first); contacts within 1.17 times their covalent radii and 0.7 Å of both atoms' shortest: Tm–Te 6.4 per nm² at 3.05–3.51 Å, In–Te 5.5 per nm² at 3.09–3.13 Å", "structure": {"cell_A": [[-2.13, 11.067, 0.0], [-8.52, -7.378, 0.0], [0.0, 0.0, 51.2]], "symbols": "Te Sb Te Ge Te Sb Te Te Sb Te Ge Te Sb Te Te Sb Te Ge Te Sb Te Te Sb Te Ge Te Sb Te Te Sb Te Ge Te Sb Te Te Sb Te Ge Te Sb Te Te Sb Te Ge Te Sb Te Te Sb Te Ge Te Sb Te Te Sb Te Ge Te Sb Te Te Sb Te Ge Te Sb Te Te Sb Te Ge Te Sb Te Te Sb Te Ge Te Sb Te Te Sb Te Ge Te Sb Te Te Sb Te Ge Te Sb Te Tm In In In Tm In In In Tm In In In Tm In In In Tm In In In Tm In In In Tm In In In Tm In In In Tm In In In Tm In In In Tm In In In Tm In In In Tm In In In Tm In In In Tm In In In", "substrate_atoms": 98, "positions_from_the_learned_potential_A": [[-6.39, -1.23, 6.61], [-4.25, -2.46, 8.31], [-6.39, -3.69, 10.32], [-6.39, -1.23, 11.98], [-4.26, -2.46, 13.67], [-4.26, -0.0, 15.68], [-6.39, -1.23, 17.38], [-4.26, -2.46, 20.33], [-6.39, -3.69, 22.03], [-6.39, -1.23, 24.04], [-4.26, -2.46, 25.73], [-4.26, 0.02, 27.39], [-6.36, -1.22, 29.38], [-4.18, -2.38, 31.19], [-8.52, 2.46, 6.61], [-6.38, 1.23, 8.31], [-8.52, 0.0, 10.32], [-8.52, 2.46, 11.98], [-6.39, 1.23, 13.67], [-6.39, 3.69, 15.68], [-8.52, 2.46, 17.38], [-6.39, 1.23, 20.33], [-8.52, 0.0, 22.03], [-8.52, 2.46, 24.04], [-6.39, 1.23, 25.73], [-6.39, 3.69, 27.51], [-8.53, 2.46, 29.39], [-6.39, 1.35, 31.22], [-4.26, 2.46, 6.61], [-2.12, 1.23, 8.31], [-4.26, 0.0, 10.32], [-4.26, 2.46, 11.98], [-2.13, 1.23, 13.67], [-2.13, 3.69, 15.68], [-4.26, 2.46, 17.38], [-2.13, 1.23, 20.33], [-4.26, 0.0, 22.03], [-4.26, 2.46, 24.04], [-2.13, 1.23, 25.73], [-2.08, 3.66, 27.49], [-4.27, 2.46, 29.39], [-2.1, 1.13, 31.18], [-6.39, 6.15, 6.61], [-4.25, 4.92, 8.31], [-6.39, 3.69, 10.32], [-6.39, 6.15, 11.98], [-4.26, 4.92, 13.67], [-4.26, 7.38, 15.68], [-6.39, 6.15, 17.38], [-4.26, 4.92, 20.33], [-6.39, 3.69, 22.03], [-6.39, 6.15, 24.04], [-4.26, 4.92, 25.73], [-4.28, 7.38, 27.39], [-6.4, 6.14, 29.39], [-4.37, 4.87, 31.21], [-8.52, -4.92, 6.61], [-8.51, 4.92, 8.31], [-8.52, -7.38, 10.32], [-8.52, -4.92, 11.98], [-8.52, 4.92, 13.67], [-6.39, -3.69, 15.68], [-8.52, -4.92, 17.38], [-8.52, 4.92, 20.33], [-10.65, 3.69, 22.03], [-8.52, -4.92, 24.04], [-8.52, 4.92, 25.73], [-6.4, -3.63, 27.49], [-8.53, -4.96, 29.38], [-8.42, 4.85, 31.23], [-2.13, 6.15, 6.61], [-8.51, -2.46, 8.31], [-2.13, 3.69, 10.32], [-2.13, 6.15, 11.98], [-8.52, -2.46, 13.67], [-8.52, -0.0, 15.68], [-2.13, 6.15, 17.38], [-8.52, -2.46, 20.33], [-2.13, 3.69, 22.03], [-2.13, 6.15, 24.04], [-8.52, -2.46, 25.73], [-8.57, -0.03, 27.49], [-2.16, 6.17, 29.38], [-8.52, -2.46, 31.04], [-2.13, -1.23, 6.61], [-2.12, 8.61, 8.31], [-4.26, 7.38, 10.32], [-2.13, -1.23, 11.98], [-2.13, 8.61, 13.67], [-0.0, -0.0, 15.68], [-2.13, -1.23, 17.38], [-2.13, 8.61, 20.33], [-4.26, 7.38, 22.03], [-2.13, -1.23, 24.04], [-2.13, 8.61, 25.73], [-10.64, 3.68, 27.39], [-2.14, -1.23, 29.27], [-2.23, 8.63, 31.18], [-7.82, -6.12, 44.38], [-3.58, -2.45, 44.59], [-6.76, 5.58, 44.59], [-6.73, -3.06, 44.59], [-8.53, -2.44, 41.77], [-6.38, -4.88, 41.85], [-5.33, -1.85, 41.85], [-1.1, 1.88, 41.85], [-4.98, -3.67, 39.18], [-0.72, 0.02, 39.18], [-8.18, -4.28, 39.18], [-8.18, 4.33, 39.18], [-7.81, -6.13, 36.56], [-3.56, -2.42, 36.44], [-6.74, 5.53, 36.49], [-6.75, -3.04, 36.63], [-8.54, -2.44, 34.07], [-6.33, -4.73, 33.91], [-5.44, -1.78, 33.9], [-0.99, 1.93, 33.89], [-3.56, 6.17, 44.38], [-7.84, 2.47, 44.59], [-8.89, -0.57, 44.59], [-2.47, 9.23, 44.59], [-2.14, -1.21, 41.77], [-2.12, 7.42, 41.85], [-9.59, 3.07, 41.85], [-5.36, 6.8, 41.85], [-9.24, 1.25, 39.18], [-4.98, 4.94, 39.18], [-3.92, 8.01, 39.18], [-1.79, 5.56, 39.18], [-3.57, 6.14, 36.56], [-7.82, 2.51, 36.49], [-8.91, -0.59, 36.63], [-2.52, 9.24, 36.45], [-2.15, -1.21, 33.6], [-2.14, 7.28, 33.89], [-9.6, 3.09, 33.82], [-5.33, 6.78, 33.82], [-5.69, 0.02, 44.38], [-1.45, 3.7, 44.59], [-2.5, 0.66, 44.59], [-4.6, 3.08, 44.59], [-6.4, 3.71, 41.77], [-4.25, 1.27, 41.85], [-3.2, 4.3, 41.85], [-7.49, 0.65, 41.85], [-2.85, 2.48, 39.18], [-7.11, -1.21, 39.18], [-6.05, 1.86, 39.18], [-3.92, -0.59, 39.18], [-5.71, 0.03, 36.56], [-1.43, 3.69, 36.63], [-2.49, 0.62, 36.44], [-4.66, 3.09, 36.49], [-6.41, 3.7, 33.62], [-4.28, 1.24, 33.82], [-3.1, 4.16, 33.91], [-7.66, 0.61, 33.91]], "relaxed_positions_A": [[-6.39, -1.23, 6.61], [-4.25, -2.46, 8.31], [-6.39, -3.69, 10.32], [-6.39, -1.23, 11.98], [-4.26, -2.46, 13.67], [-4.26, 0.0, 15.68], [-6.39, -1.23, 17.38], [-4.26, -2.46, 20.33], [-6.39, -3.69, 22.03], [-6.39, -1.23, 24.04], [-4.26, -2.46, 25.73], [-4.27, -0.0, 27.39], [-6.33, -1.23, 29.39], [-4.16, -2.44, 31.2], [-8.52, 2.46, 6.61], [-6.38, 1.23, 8.31], [-8.52, 0.0, 10.32], [-8.52, 2.46, 11.98], [-6.39, 1.23, 13.67], [-6.39, 3.69, 15.68], [-8.52, 2.46, 17.38], [-6.39, 1.23, 20.33], [-8.52, 0.0, 22.03], [-8.52, 2.46, 24.04], [-6.39, 1.23, 25.73], [-6.38, 3.68, 27.42], [-8.49, 2.46, 29.41], [-6.37, 1.35, 31.25], [-4.26, 2.46, 6.61], [-2.12, 1.23, 8.31], [-4.26, 0.0, 10.32], [-4.26, 2.46, 11.98], [-2.13, 1.23, 13.67], [-2.13, 3.69, 15.68], [-4.26, 2.46, 17.38], [-2.13, 1.23, 20.33], [-4.26, 0.0, 22.03], [-4.26, 2.46, 24.04], [-2.13, 1.23, 25.73], [-2.09, 3.67, 27.45], [-4.28, 2.47, 29.4], [-2.15, 1.12, 31.21], [-6.39, 6.15, 6.61], [-4.25, 4.92, 8.31], [-6.39, 3.69, 10.32], [-6.39, 6.15, 11.98], [-4.26, 4.92, 13.67], [-4.26, 7.38, 15.68], [-6.39, 6.15, 17.38], [-4.26, 4.92, 20.33], [-6.39, 3.69, 22.03], [-6.39, 6.15, 24.04], [-4.26, 4.92, 25.73], [-4.26, 7.36, 27.39], [-6.4, 6.13, 29.4], [-4.36, 4.88, 31.2], [-8.52, -4.92, 6.61], [-8.51, 4.92, 8.31], [-8.52, -7.38, 10.32], [-8.52, -4.92, 11.98], [-8.52, 4.92, 13.67], [-6.39, -3.69, 15.68], [-8.52, -4.92, 17.38], [-8.52, 4.92, 20.33], [-10.65, 3.69, 22.03], [-8.52, -4.92, 24.04], [-8.52, 4.92, 25.73], [-6.41, -3.66, 27.43], [-8.56, -4.95, 29.39], [-8.39, 4.83, 31.26], [-2.13, 6.15, 6.61], [-8.51, -2.46, 8.31], [-2.13, 3.69, 10.32], [-2.13, 6.15, 11.98], [-8.52, -2.46, 13.67], [-8.52, 0.0, 15.68], [-2.13, 6.15, 17.38], [-8.52, -2.46, 20.33], [-2.13, 3.69, 22.03], [-2.13, 6.15, 24.04], [-8.52, -2.46, 25.73], [-8.54, -0.03, 27.44], [-2.15, 6.21, 29.38], [-8.52, -2.46, 31.1], [-2.13, -1.23, 6.61], [-2.12, 8.61, 8.31], [-4.26, 7.38, 10.32], [-2.13, -1.23, 11.98], [-2.13, 8.61, 13.67], [0.0, 0.0, 15.68], [-2.13, -1.23, 17.38], [-2.13, 8.61, 20.33], [-4.26, 7.38, 22.03], [-2.13, -1.23, 24.04], [-2.13, 8.61, 25.73], [-10.63, 3.69, 27.4], [-2.13, -1.23, 29.27], [-2.2, 8.68, 31.19], [-7.84, -6.12, 44.39], [-3.6, -2.44, 44.6], [-6.78, 5.58, 44.6], [-6.74, -3.06, 44.59], [-8.55, -2.43, 41.78], [-6.4, -4.87, 41.86], [-5.35, -1.84, 41.86], [-1.12, 1.88, 41.86], [-5.0, -3.66, 39.19], [-0.74, 0.03, 39.19], [-8.19, -4.28, 39.19], [-8.2, 4.33, 39.19], [-7.81, -6.1, 36.6], [-3.56, -2.42, 36.5], [-6.74, 5.55, 36.56], [-6.75, -3.03, 36.66], [-8.55, -2.44, 34.14], [-6.33, -4.73, 33.96], [-5.45, -1.75, 33.97], [-1.0, 1.93, 33.97], [-3.58, 6.18, 44.39], [-7.86, 2.47, 44.6], [-8.91, -0.56, 44.6], [-2.48, 9.24, 44.59], [-2.16, -1.2, 41.78], [-2.14, 7.42, 41.86], [-9.61, 3.08, 41.86], [-5.38, 6.8, 41.86], [-9.26, 1.26, 39.19], [-5.0, 4.95, 39.19], [-3.93, 8.02, 39.19], [-1.81, 5.56, 39.19], [-3.58, 6.13, 36.6], [-7.85, 2.51, 36.57], [-8.93, -0.57, 36.66], [-2.53, 9.26, 36.49], [-2.15, -1.2, 33.68], [-2.14, 7.29, 33.98], [-9.61, 3.09, 33.92], [-5.35, 6.79, 33.91], [-5.71, 0.03, 44.39], [-1.47, 3.7, 44.6], [-2.52, 0.66, 44.6], [-4.61, 3.09, 44.59], [-6.42, 3.72, 41.78], [-4.27, 1.28, 41.86], [-3.22, 4.31, 41.86], [-7.51, 0.65, 41.86], [-2.87, 2.49, 39.19], [-7.13, -1.2, 39.19], [-6.06, 1.87, 39.19], [-3.94, -0.59, 39.19], [-5.77, 0.05, 36.61], [-1.45, 3.68, 36.66], [-2.51, 0.61, 36.5], [-4.67, 3.08, 36.55], [-6.41, 3.72, 33.81], [-4.27, 1.25, 33.91], [-3.11, 4.17, 33.96], [-7.67, 0.64, 33.98]], "largest_force_eV_per_A": 0.045}, "notes_on_the_results": {"warnings": ["Spin–orbit coupling may close or invert GeSb₂Te₄'s gap, so its edges may be out by a few tenths of an eV.", "The Fermi level has reached r²SCAN's own conduction band, whose carriers hold it back, so the barriers are less sure. The edges are read just behind the relaxed atoms.", "The comparison with measurements had no search of the whole zone, and took every spin–orbit shift from r²SCAN, so it doesn't test how the edges of GeSb₂Te₄ are found here."], "why_null": "Values of electron_barrier_eV, hole_barrier_eV and interface_dipole_eV that aren't known to be sound are left out."}, "run_times": ["structure search with the learned potential PET-MAD and D3 (158 atoms): 151 s on 16 vCPUs (Intel Xeon).", "r²SCAN+rVV10 potentials and edges of a bulk crystal in our DFT code (7 atoms): 18 s on 16 vCPUs (Intel Xeon).", "HSE06 band edges of a bulk crystal in our DFT code (7 atoms): 31 s on 16 vCPUs (AMD EPYC).", "r²SCAN+rVV10 relaxation of a slab in our DFT code, 3 runs (60 to 158 atoms): 63 to 792 s each on 16 vCPUs (AMD EPYC).", "r²SCAN+rVV10 single point of a slab in our DFT code (158 atoms): 311 s on 60 vCPUs (AMD EPYC).", "r²SCAN+rVV10 single point of a slab in our DFT code, 2 runs (60 to 98 atoms): 106 to 236 s each on 16 vCPUs (AMD EPYC).", "HSE06 band edges of GeSb₂Te₄, at listed points and over the zone, in our DFT code (7 atoms): 35 s on 16 vCPUs (Intel Xeon).", "HSE06 band edges of GeSb₂Te₄ over the zone, without and with spin–orbit coupling, each started from r²SCAN, in our DFT code (7 atoms): 131 s on 16 vCPUs (Intel Xeon)."]}